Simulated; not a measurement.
{"formula": "Fr5RbH6", "space_group": "C2/m", "property": "Bader charges", "method": {"name": "r²SCAN+rVV10, with Bader's analysis of the density", "program": "our DFT code", "known_error": "In our tests on over 100 crystals, our DFT code's and VASP's mean charges of an element differed by 0.01 e in the median, and by about 0.3 e at most, in perchlorates, where our DFT code's match a calculation with all the electrons."}, "notes": ["A Bader charge is not an oxidation state: in a salt it's usually smaller, and in an alloy it also counts how the atoms share the space.", "Our own script averages the atoms' charges, and gives any maximum of the density on a bond between two like atoms of a non-metal or metalloid to those atoms.", "The values leave out spin–orbit coupling.", "The remaining notes are on the crystal's structure and ground state.", "Nearly all the compounds of Fr from which the hull is built are copies of like elements' compounds, so a missing competing phase is likelier than usual.", "The gap in r²SCAN+rVV10 is typically 20 to 30% too narrow, by our tests."], "structure": {"cell": {"a": 7.756, "b": 13.431, "c": 7.752, "beta": 109.52}, "sites": [["Fr", "2a", 0, 0, 0], ["Fr", "4g", 0, 0.3308, 0], ["Fr", "4h", 0, 0.1663, 0.5], ["Rb", "2d", 0, 0.5, 0.5], ["H", "4i", 0.2639, 0, 0.7453], ["H", "8j", 0.2389, 0.3412, 0.7409]], "relaxed_in": "r²SCAN+rVV10", "starting_structure": "a guess, made by putting other elements into another crystal's structure, with its cell estimated from like compounds, by learned potentials and a fit to DFT's volumes"}, "values": {"mean_charges_e": {"Fr": 0.75, "Rb": 0.79, "H": -0.76}, "mean_basin_volumes_Å3": {"Fr": 46.4, "Rb": 32.4, "H": 19.4}}, "ground_state": {"method": "r²SCAN+rVV10", "program": "our DFT code", "energy_above_hull_meV_per_atom": 5, "magnetic_order": "none"}, "run_times": {"this_property": ["Our DFT code, r²SCAN+rVV10 single point with Bader charges (12 atoms, 5×5×5 k-mesh): 16 s on 16 vCPUs (Intel Xeon)."]}}